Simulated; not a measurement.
{"formula": "Fr3CrH6", "space_group": "Fm-3m", "property": "effective masses", "method": {"name": "r²SCAN without spin–orbit coupling or phonons, as the bare bands' conductivity masses, averaged over each edge's carriers at 300 K", "program": "The DFT code and BoltzTraP2 26.3.1"}, "notes": ["The distance to the next band is the least at one k-point, among the states within 0.1 eV of the edge.", "The masses are averaged over magnetic domains.", "Spin–orbit coupling splits a degenerate valence top, and in our tests on nine cubic crystals made the holes' density-of-states mass 1.8 times lighter.", "The moments are held in their order, which a real crystal may have lost at 300 K. Another order, even of nearly the same energy, can halve or double a heavy mass.", "Values are capped at 50 mₑ. A heavier mass is only rough, and the interpolation's noise can make it far too light.", "The remaining notes are on the crystal's structure and ground state.", "Nearly all the compounds of Fr from which the hull is built are copies of like elements' compounds, so a missing competing phase is likelier than usual.", "r²SCAN can choose the wrong magnetic order, or give one to a crystal that really has none."], "caution": "Some of these results are doubtful; see the notes after them.", "structure": {"cell": {"a": 9.416}, "sites": [["Fr", "4a", 0, 0, 0], ["Fr", "8c", 0.25, 0.25, 0.25], ["Cr", "4b", 0.5, 0.5, 0.5], ["H", "24e", 0.3136, 0, 0]], "relaxed_in": "r²SCAN", "starting_structure": "a guess, made by putting other elements into another crystal's structure, with its cell estimated from like compounds, by learned potentials and a fit to DFT's volumes"}, "values": {"electron_mass_mₑ": 0.51, "electron_density_of_states_mass_mₑ": 1.0, "effective_density_of_conduction_states_at_300_K_per_cm3": 2.7e+19, "distance_to_the_next_conduction_band_of_its_spin_eV": 0.56, "hole_mass_mₑ": "over 50", "hole_density_of_states_mass_mₑ": 35, "effective_density_of_valence_states_at_300_K_per_cm3": 5.2e+21, "distance_to_the_next_valence_band_of_its_spin_eV": 0.0}, "ground_state": {"method": "r²SCAN", "program": "dft", "energy_above_hull_meV_per_atom": 0, "magnetic_order": "antiferromagnetic"}, "notes_on_the_results": {"notes": ["Holes: 96 mₑ in all directions. Their density-of-states mass, with all bands and valleys, is 34.9 mₑ. Two bands of one spin meet at the edge, to within 5 meV.", "The magnetic cell is twice as large as the crystal's primitive cell. That folds the bands, so the next band can be the same one, brought from another wavevector.", "The remaining notes are on the crystal's structure and ground state.", "Without a U, the gap in r²SCAN of a compound with moments on an open d shell can be several times too narrow."], "on_the_method": {"known_error": "We have no test on magnets or on bands as narrow as its holes', whose masses depend strongly on the functional, and whose real carriers often hop as small polarons."}}, "run_times": {"this_property": ["r²SCAN single point with band energies, 6 runs (20 atoms, 108 k-points, spin-polarised): from 11 s (bands at 28 k-points) to 1.8 min (bands at 320 k-points) on 16 vCPUs, summing to 6.0 min.", "BoltzTraP2, band interpolation and Boltzmann transport (20 atoms, 8 bands, 254 irreducible k-points): 4 s on 4 vCPUs (AMD EPYC).", "Together these used 95 vCPU-minutes."]}}